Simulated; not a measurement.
{"material": "Fm-3m LiBr(110) on C2/c ZnSiO₃(110)", "family": "junctions of semiconductors and insulators", "design": {"substrate": "ZnSiO3", "film": "LiBr", "fit": 1}, "method": "One abrupt interface between two stoichiometric slabs in vacuum, at 0 K, with the film strained to the substrate. Indices are on the axes of each space group's standard setting. Each crystal was relaxed beforehand in r²SCAN+rVV10 in VASP. The learned potential PET-MAD ranked its faces and endings, and with D3 chose the arrangement, and but for magnetic metals and some other magnets set the film's thinning and inner displacements and each slab's far face, which DFT holds as they are. r²SCAN+rVV10 in our DFT code (PAW, 480 eV, dipole correction) relaxed up to 6 Å on each side of the interface, and the same atoms of each slab alone, for up to three pairs of endings. The values are those of the pair with the highest work of separation less the cost of its two cuts, which is the potential's less what the bare slabs gain in DFT. Band edges are those of the unstrained bulk crystals in HSE06, plus any spin–orbit shift from r²SCAN in VASP, lined up by the atoms' potentials in each slab's middle, and followed to the interface along any field there.", "check_against_measurements": {"summary": "The valence offsets were compared with published measurements on 103 pairs, whatever face was measured, and the conduction offsets on 40, many of them derived from measured gaps. They were 0.91 and 0.93 eV off (root mean square). Half of the valence offsets were within 0.38 eV, but 19 missed by over 1 eV, and the worst by 3.9 eV. Sorted afterwards, those with a face that is said to be made neutral by a partly filled plane, or with a warning of a field, did no better than predicting no change, and those with a gap of over 6 eV were about 1.2 eV off. The work and the dipole are unchecked. About a fifth of the library was added after this comparison: most of its magnets, ordered alloys and semimetals, every crystal of over 24 atoms, and those with Pr, Nd or a noble gas.", "properties": {"valence offset": {"bar": "missed, with a mean error in a change of 0.92 eV, against a bar of 0.35 and 1.76 for predicting no change", "least_change_taken_as_resolved": "0.95 eV"}, "conduction offset": {"bar": "missed, with a mean error in a change of 0.70 eV, against a bar of 0.35 and 1.42 for predicting no change", "least_change_taken_as_resolved": "0.95 eV"}}}, "known_limit": "Our DFT code often warns that a k-mesh, which is shifted off Γ, lacks the crystal's symmetry. For 107 bulk crystals with that warning, the HSE06 gaps were within 0.1 eV of VASP's. Its effect on the slabs is untested.", "warnings": ["Nothing tests how far the two crystals would react in time, or whether this interface could be grown. Other faces, endings or oxygen contents can give very different values."], "caution": "Some of these results are doubtful; see the notes after them.", "substrate": {"formula": "ZnSiO3", "space_group": "C2/c", "lattice_lengths_A": [9.714, 9.108, 5.284], "face": "(110)", "cells_in_the_ending": 1, "outer_planes_before_relaxing": "O, ZnO at 0.5 Å, ZnSiO at 1.2 Å, O at 1.9 Å", "on_the_relaxed_bare_face": "each element's outermost atom lies at a depth of 0.0 Å for O, 0.6 Å for Zn and 1.0 Å for Si", "hse06_gap_eV": 5.55, "r2scan_rvv10_gap_without_spin_orbit_coupling_eV": 4.15, "spin_orbit_coupling_included": true, "bare_ionisation_energy_eV": 9.29, "bare_electron_affinity_eV": 3.74}, "film": {"formula": "LiBr", "space_group": "Fm-3m", "lattice_lengths_A": [5.442, 5.442, 5.442], "face": "(110)", "cells_in_the_ending": 1, "outer_planes_before_relaxing": "LiBr, LiBr at 1.9 Å", "on_the_relaxed_bare_face": "each element's outermost atom lies at a depth of 0.0 Å for Br and 0.4 Å for Li", "note": "The lattice lengths are the unstrained crystal's, and the bare levels the strained film's.", "hse06_gap_eV": 6.13, "r2scan_rvv10_gap_without_spin_orbit_coupling_eV": 5.91, "spin_orbit_coupling_included": true, "bare_ionisation_energy_eV": 7.23, "bare_electron_affinity_eV": 1.1}, "fit": "5 cells of LiBr(110) on 3 of ZnSiO₃(110), with [1-1-2] along [1-10], in 101.9 Å² and 280 atoms; the film is strained by +0.2% and −2.9% in the plane and +0.9% along its normal", "values": {"valence_offset_eV": 1.32, "conduction_offset_eV": 1.9, "work_of_separation_J_per_m2": 0.81, "shortest_distance_across_A": 1.84, "interface_dipole_eV": -0.74, "alignment": "staggered (type II), with the lower conduction edge in ZnSiO₃ and the higher valence edge in LiBr"}, "standard_errors": {}, "definitions": {"valence_offset_eV": "The film's valence edge less the substrate's.", "conduction_offset_eV": "The film's conduction edge less the substrate's.", "work_of_separation_J_per_m2": "The energy to part the interface into two relaxed slabs, with the film still strained.", "shortest_distance_across_A": "The shortest distance between an atom of the substrate and one of the film.", "interface_dipole_eV": "How far joining raises the film's levels against the substrate's, from where a common vacuum level puts them."}, "search": ["the learned potential PET-MAD, with D3's dispersion, relaxed 32 placings, and has a work of separation of 0.79 J/m² for this one", "ZnSiO₃ ends, before relaxing and in one cell of its face, in O, ZnO at 0.5 Å, ZnSiO at 1.2 Å, O at 1.9 Å", "LiBr ends, before relaxing and in one cell of its face, in LiBr, LiBr at 1.9 Å"], "other_endings": [], "bonding": "shortest distance across 1.84 Å (Li–O, the film's atom first); contacts within 1.17 times their covalent radii and 0.7 Å of both atoms' shortest: Li–O 5.9 per nm² at 1.84–1.98 Å, Br–Zn 4.9 per nm² at 2.47–2.55 Å", "structure": {"cell_A": [[-1.743, 6.426, 0.0], [-14.108, -6.426, 0.0], [0.0, 0.0, 51.84]], "symbols": "O Zn O O Si Zn O O O Si Si O O O Zn Si O O Zn O O Zn O O Si Zn O O O Si Si O O O Zn Si O O Zn O O Zn O O Si Zn O O O Si Si O O O Zn Si O O Zn O O Zn O O Si Zn O O O Si Si O O O Zn Si O O Zn O O Zn O O Si Zn O O O Si Si O O O Zn Si O O Zn O O Zn O O Si Zn O O O Si Si O O O Zn Si O O Zn O O Zn O O Si Zn O O O Si Si O O O Zn Si O O Zn O O Zn O O Si Zn O O O Si Si O O O Zn Si O O Zn O O Zn O O Si Zn O O O Si Si O O O Zn Si O O Zn O Li Br Li Br Li Br Li Br Li Br Li Br Li Br Li Br Li Br Li Br Li Br Li Br Li Br Li Br Li Br Li Br Li Br Li Br Li Br Li Br Li Br Li Br Li Br Li Br Li Br Li Br Li Br Li Br Li Br Li Br Li Br Li Br Li Br Li Br Li Br Li Br Li Br Li Br Li Br Li Br Li Br Li Br Li Br Li Br Li Br Li Br Li Br Li Br Li Br Li Br", "substrate_atoms": 180, "positions_from_the_learned_potential_A": [[-8.49, -1.16, 6.66], [-9.14, 0.52, 7.3], [-10.16, 2.44, 7.16], [-5.55, -0.08, 8.08], [-8.39, -2.41, 7.63], [-6.28, 1.72, 8.33], [-7.11, -2.24, 8.65], [-8.03, 1.09, 8.86], [-9.77, -2.45, 8.63], [-5.74, -1.42, 8.94], [-8.48, 1.4, 10.38], [-10.01, 2.02, 10.36], [-5.85, -1.04, 10.52], [-7.35, 2.47, 10.9], [-7.45, -1.6, 11.35], [-9.38, -3.98, 11.51], [-8.46, 0.18, 11.46], [-9.01, -2.5, 12.02], [-10.09, -0.73, 12.23], [-5.78, 1.28, 12.64], [-6.47, -1.39, 13.14], [-7.45, 0.61, 13.56], [-8.53, 2.39, 13.77], [-9.12, -0.3, 14.23], [-6.48, -2.55, 14.3], [-10.09, 1.47, 14.41], [-6.75, 3.9, 15.01], [-6.37, 0.83, 15.33], [-7.65, -2.17, 15.37], [-9.12, -1.45, 15.39], [-6.68, 1.36, 16.82], [-8.14, 2.08, 16.84], [-9.43, -0.92, 16.88], [-9.04, -3.99, 17.2], [-5.71, -1.56, 17.8], [-9.32, 2.46, 17.92], [-6.68, 0.21, 17.98], [-7.27, -2.47, 18.44], [-8.35, -0.7, 18.65], [-9.32, 1.31, 19.07], [-10.01, -1.37, 19.57], [-5.71, 0.64, 19.99], [-6.79, 2.41, 20.18], [-7.37, -0.27, 20.7], [-6.47, 3.9, 20.72], [-8.34, 1.51, 20.84], [-8.55, -2.51, 21.43], [-9.88, 0.86, 21.75], [-5.91, -2.15, 21.8], [-7.37, -1.44, 21.82], [-10.21, 1.39, 23.24], [-6.4, 2.04, 23.26], [-7.75, -0.99, 23.34], [-9.03, 2.42, 23.7], [-9.45, -1.59, 23.89], [-7.53, 2.42, 24.39], [-10.24, 0.19, 24.35], [-5.52, -2.49, 24.85], [-6.65, -0.69, 25.01], [-7.53, 1.31, 25.57], [-3.2, -1.16, 6.66], [-3.86, 0.52, 7.3], [-4.87, 2.44, 7.16], [-0.26, -0.08, 8.08], [-4.85, 4.02, 7.63], [-0.99, 1.72, 8.33], [-3.57, 4.19, 8.65], [-2.75, 1.09, 8.86], [-6.23, 3.98, 8.63], [-2.2, 5.01, 8.94], [-3.2, 1.4, 10.38], [-4.73, 2.02, 10.36], [-2.31, 5.38, 10.52], [-2.07, 2.47, 10.9], [-3.91, 4.83, 11.35], [-5.84, 2.44, 11.51], [-3.17, 0.18, 11.46], [-5.47, 3.92, 12.02], [-4.81, -0.73, 12.23], [-0.5, 1.28, 12.64], [-2.93, 5.03, 13.14], [-2.16, 0.61, 13.56], [-3.25, 2.39, 13.77], [-3.83, -0.3, 14.23], [-2.94, 3.88, 14.3], [-4.81, 1.47, 14.41], [-1.47, 3.9, 15.01], [-1.08, 0.83, 15.33], [-4.11, 4.26, 15.37], [-3.84, -1.45, 15.39], [-1.39, 1.36, 16.82], [-2.86, 2.08, 16.84], [-4.15, -0.92, 16.88], [-5.5, 2.44, 17.2], [-2.16, 4.87, 17.8], [-4.03, 2.46, 17.92], [-1.4, 0.21, 17.98], [-3.72, 3.95, 18.44], [-3.06, -0.7, 18.65], [-4.04, 1.31, 19.07], [-4.73, -1.37, 19.57], [-0.42, 0.64, 19.99], [-1.52, 2.41, 20.2], [-2.09, -0.27, 20.67], [-1.2, 3.9, 20.72], [-3.07, 1.5, 20.85], [-5.0, 3.91, 21.41], [-4.63, 0.86, 21.73], [-2.36, 4.29, 21.8], [-3.84, 4.99, 21.81], [-4.93, 1.32, 23.26], [-1.1, 2.11, 23.28], [-2.45, -0.93, 23.31], [-3.75, 2.34, 23.69], [-3.95, -1.53, 24.35], [-2.27, 2.42, 24.42], [-5.03, 0.11, 24.31], [-2.07, 3.99, 24.77], [-1.38, -0.54, 24.95], [-2.12, 1.29, 25.55], [-13.77, -1.16, 6.66], [-14.43, 0.52, 7.3], [-13.7, -3.99, 7.16], [-10.83, -0.08, 8.08], [-13.68, -2.41, 7.63], [-11.56, 1.72, 8.33], [-12.4, -2.24, 8.65], [-13.32, 1.09, 8.86], [-15.05, -2.45, 8.63], [-11.02, -1.42, 8.94], [-12.02, -5.03, 10.38], [-13.55, -4.41, 10.36], [-11.13, -1.04, 10.52], [-10.89, -3.95, 10.9], [-12.74, -1.6, 11.35], [-14.66, -3.98, 11.51], [-13.74, 0.18, 11.46], [-14.29, -2.5, 12.02], [-15.37, -0.73, 12.23], [-11.07, 1.28, 12.64], [-11.76, -1.39, 13.14], [-12.73, 0.61, 13.56], [-12.07, -4.04, 13.77], [-14.4, -0.3, 14.23], [-11.76, -2.55, 14.3], [-13.63, -4.96, 14.41], [-10.3, -2.53, 15.01], [-11.65, 0.83, 15.33], [-12.94, -2.17, 15.37], [-14.4, -1.45, 15.39], [-11.96, 1.36, 16.82], [-11.68, -4.35, 16.84], [-14.71, -0.92, 16.88], [-14.32, -3.99, 17.2], [-10.99, -1.56, 17.8], [-12.86, -3.97, 17.92], [-11.96, 0.21, 17.98], [-12.55, -2.47, 18.44], [-13.63, -0.7, 18.65], [-12.86, -5.12, 19.07], [-15.3, -1.37, 19.57], [-10.99, 0.64, 19.99], [-10.35, -4.01, 20.21], [-12.65, -0.27, 20.66], [-10.02, -2.52, 20.72], [-11.9, -4.93, 20.85], [-13.81, -2.52, 21.39], [-13.45, -5.57, 21.75], [-11.15, -2.09, 21.83], [-12.66, -1.43, 21.8], [-13.74, -5.03, 23.25], [-9.9, -4.28, 23.22], [-13.02, -0.93, 23.28], [-12.56, -3.96, 23.61], [-14.63, -1.6, 24.08], [-11.09, -3.97, 24.35], [-13.75, -6.21, 24.37], [-10.78, -2.46, 24.85], [-11.99, -0.52, 25.04], [-12.8, 1.26, 25.4], [-3.94, 3.55, 44.82], [-4.82, 0.97, 45.18], [-3.06, 0.33, 43.37], [-2.18, 2.9, 43.16], [-3.94, 3.55, 41.18], [-4.82, 0.97, 41.27], [-3.06, 0.33, 39.34], [-2.18, 2.9, 39.34], [-3.94, 3.55, 37.4], [-4.82, 0.98, 37.4], [-3.06, 0.33, 35.45], [-2.18, 2.9, 35.45], [-3.94, 3.55, 33.51], [-4.82, 0.98, 33.51], [-2.94, 0.31, 31.6], [-2.26, 2.88, 31.54], [-3.92, 3.72, 29.74], [-4.63, 1.44, 28.73], [-2.7, 0.82, 27.23], [-13.64, -1.77, 26.38], [-5.71, -1.59, 44.82], [-8.34, 2.26, 45.18], [-6.58, 1.62, 43.37], [-5.7, 4.19, 43.16], [-5.71, -1.59, 41.18], [-8.34, 2.26, 41.27], [-6.58, 1.62, 39.34], [-5.69, 4.19, 39.34], [-5.71, -1.59, 37.4], [-8.34, 2.26, 37.4], [-6.58, 1.62, 35.45], [-5.69, 4.19, 35.45], [-5.71, -1.59, 33.51], [-8.34, 2.26, 33.51], [-6.7, 1.67, 31.56], [-5.77, 4.21, 31.45], [-6.01, -1.85, 29.52], [-8.21, 2.11, 29.49], [-6.79, 1.41, 27.34], [-4.6, 4.71, 26.63], [-12.75, 0.98, 44.82], [-13.64, -1.6, 45.18], [-11.87, -2.24, 43.37], [-10.99, 0.33, 43.16], [-12.75, 0.98, 41.18], [-13.64, -1.6, 41.27], [-11.88, -2.24, 39.34], [-10.99, 0.33, 39.34], [-12.75, 0.98, 37.4], [-13.64, -1.59, 37.4], [-11.88, -2.24, 35.45], [-10.99, 0.33, 35.45], [-12.75, 0.98, 33.51], [-13.64, -1.59, 33.51], [-11.85, -2.28, 31.57], [-10.94, 0.33, 31.63], [-12.71, 0.91, 29.53], [-13.63, -1.59, 29.88], [-11.91, -2.37, 28.16], [-10.91, 0.09, 27.8], [-9.23, -0.3, 44.82], [-10.12, -2.88, 45.18], [-8.36, -3.52, 43.37], [-7.47, -0.95, 43.16], [-9.23, -0.31, 41.18], [-10.12, -2.88, 41.27], [-8.36, -3.52, 39.34], [-7.47, -0.95, 39.34], [-9.23, -0.31, 37.4], [-10.12, -2.88, 37.4], [-8.36, -3.52, 35.45], [-7.47, -0.95, 35.45], [-9.23, -0.31, 33.51], [-10.12, -2.88, 33.51], [-8.4, -3.6, 31.57], [-7.4, -0.93, 31.48], [-9.37, -0.41, 29.71], [-10.02, -2.96, 29.73], [-9.28, 0.7, 26.04], [-7.42, -1.34, 27.25], [-14.52, -4.16, 44.82], [-1.3, -0.31, 45.18], [-15.39, -0.95, 43.37], [-12.77, -4.81, 43.16], [-14.53, -4.17, 41.18], [-1.31, -0.31, 41.27], [-15.4, -0.95, 39.34], [-12.77, -4.81, 39.34], [-14.52, -4.16, 37.4], [-1.3, -0.31, 37.4], [-15.4, -0.95, 35.45], [-12.77, -4.81, 35.45], [-14.52, -4.16, 33.51], [-1.3, -0.31, 33.51], [-15.39, -0.87, 31.54], [-12.75, -4.81, 31.75], [-14.39, -4.2, 29.96], [-1.39, -0.26, 29.67], [-12.7, -5.78, 26.0], [-12.91, -4.73, 28.11]], "relaxed_positions_A": [[-8.49, -1.16, 6.66], [-9.14, 0.52, 7.3], [-10.16, 2.44, 7.16], [-5.55, -0.08, 8.08], [-8.39, -2.41, 7.63], [-6.28, 1.72, 8.33], [-7.11, -2.24, 8.65], [-8.03, 1.09, 8.86], [-9.77, -2.45, 8.63], [-5.74, -1.42, 8.94], [-8.48, 1.4, 10.38], [-10.01, 2.02, 10.36], [-5.85, -1.04, 10.52], [-7.35, 2.47, 10.9], [-7.45, -1.6, 11.35], [-9.38, -3.98, 11.51], [-8.46, 0.18, 11.46], [-9.01, -2.5, 12.02], [-10.09, -0.73, 12.23], [-5.78, 1.28, 12.64], [-6.47, -1.39, 13.14], [-7.45, 0.61, 13.56], [-8.53, 2.39, 13.77], [-9.12, -0.3, 14.23], [-6.48, -2.55, 14.3], [-10.09, 1.47, 14.41], [-6.75, 3.9, 15.01], [-6.37, 0.83, 15.33], [-7.65, -2.17, 15.37], [-9.12, -1.45, 15.39], [-6.68, 1.36, 16.82], [-8.14, 2.08, 16.84], [-9.43, -0.92, 16.88], [-9.04, -3.99, 17.2], [-5.71, -1.56, 17.8], [-9.32, 2.46, 17.92], [-6.68, 0.21, 17.98], [-7.27, -2.47, 18.44], [-8.35, -0.7, 18.65], [-9.32, 1.31, 19.07], [-10.01, -1.37, 19.57], [-5.71, 0.64, 19.99], [-6.79, 2.42, 20.18], [-7.37, -0.27, 20.7], [-6.47, 3.9, 20.72], [-8.33, 1.51, 20.84], [-8.54, -2.52, 21.42], [-9.89, 0.86, 21.74], [-5.9, -2.15, 21.81], [-7.36, -1.45, 21.82], [-10.22, 1.39, 23.23], [-6.42, 2.05, 23.27], [-7.77, -1.0, 23.34], [-9.05, 2.42, 23.69], [-9.5, -1.58, 23.83], [-7.55, 2.43, 24.4], [-10.25, 0.2, 24.34], [-5.54, -2.48, 24.85], [-6.66, -0.68, 25.01], [-7.54, 1.31, 25.57], [-3.2, -1.16, 6.66], [-3.86, 0.52, 7.3], [-4.87, 2.44, 7.16], [-0.26, -0.08, 8.08], [-4.85, 4.02, 7.63], [-0.99, 1.72, 8.33], [-3.57, 4.19, 8.65], [-2.75, 1.09, 8.86], [-6.23, 3.98, 8.63], [-2.2, 5.01, 8.94], [-3.2, 1.4, 10.38], [-4.73, 2.02, 10.36], [-2.31, 5.38, 10.52], [-2.07, 2.47, 10.9], [-3.91, 4.83, 11.35], [-5.84, 2.44, 11.51], [-3.17, 0.18, 11.46], [-5.47, 3.92, 12.02], [-4.81, -0.73, 12.23], [-0.5, 1.28, 12.64], [-2.93, 5.03, 13.14], [-2.16, 0.61, 13.56], [-3.25, 2.39, 13.77], [-3.83, -0.3, 14.23], [-2.94, 3.88, 14.3], [-4.81, 1.47, 14.41], [-1.47, 3.9, 15.01], [-1.08, 0.83, 15.33], [-4.11, 4.26, 15.37], [-3.84, -1.45, 15.39], [-1.39, 1.36, 16.82], [-2.86, 2.08, 16.84], [-4.15, -0.92, 16.88], [-5.5, 2.44, 17.2], [-2.16, 4.87, 17.8], [-4.03, 2.46, 17.92], [-1.4, 0.21, 17.98], [-3.72, 3.95, 18.44], [-3.06, -0.7, 18.65], [-4.04, 1.31, 19.07], [-4.73, -1.37, 19.57], [-0.42, 0.64, 19.99], [-1.52, 2.41, 20.2], [-2.09, -0.27, 20.67], [-1.19, 3.9, 20.72], [-3.07, 1.5, 20.86], [-4.99, 3.9, 21.41], [-4.63, 0.86, 21.73], [-2.35, 4.31, 21.81], [-3.84, 4.99, 21.81], [-4.95, 1.32, 23.25], [-1.12, 2.1, 23.26], [-2.46, -0.93, 23.3], [-3.77, 2.35, 23.69], [-3.97, -1.53, 24.35], [-2.29, 2.42, 24.41], [-5.04, 0.11, 24.32], [-2.08, 3.99, 24.75], [-1.38, -0.54, 24.94], [-2.12, 1.29, 25.55], [-13.77, -1.16, 6.66], [-14.43, 0.52, 7.3], [-13.7, -3.99, 7.16], [-10.83, -0.08, 8.08], [-13.68, -2.41, 7.63], [-11.56, 1.72, 8.33], [-12.4, -2.24, 8.65], [-13.32, 1.09, 8.86], [-15.05, -2.45, 8.63], [-11.02, -1.42, 8.94], [-12.02, -5.03, 10.38], [-13.55, -4.41, 10.36], [-11.13, -1.04, 10.52], [-10.89, -3.95, 10.9], [-12.74, -1.6, 11.35], [-14.66, -3.98, 11.51], [-13.74, 0.18, 11.46], [-14.29, -2.5, 12.02], [-15.37, -0.73, 12.23], [-11.07, 1.28, 12.64], [-11.76, -1.39, 13.14], [-12.73, 0.61, 13.56], [-12.07, -4.04, 13.77], [-14.4, -0.3, 14.23], [-11.76, -2.55, 14.3], [-13.63, -4.96, 14.41], [-10.3, -2.53, 15.01], [-11.65, 0.83, 15.33], [-12.94, -2.17, 15.37], [-14.4, -1.45, 15.39], [-11.96, 1.36, 16.82], [-11.68, -4.35, 16.84], [-14.71, -0.92, 16.88], [-14.32, -3.99, 17.2], [-10.99, -1.56, 17.8], [-12.86, -3.97, 17.92], [-11.96, 0.21, 17.98], [-12.55, -2.47, 18.44], [-13.63, -0.7, 18.65], [-12.86, -5.12, 19.07], [-15.3, -1.37, 19.57], [-10.99, 0.64, 19.99], [-10.35, -4.01, 20.2], [-12.64, -0.27, 20.65], [-10.01, -2.52, 20.71], [-11.9, -4.93, 20.84], [-13.81, -2.52, 21.39], [-13.45, -5.57, 21.75], [-11.14, -2.08, 21.83], [-12.66, -1.43, 21.8], [-13.76, -5.02, 23.24], [-9.93, -4.28, 23.21], [-13.01, -0.93, 23.28], [-12.57, -3.95, 23.61], [-14.63, -1.6, 24.07], [-11.1, -3.98, 24.35], [-13.75, -6.2, 24.37], [-10.78, -2.46, 24.86], [-11.99, -0.53, 25.05], [-12.8, 1.26, 25.4], [-3.92, 3.54, 44.85], [-4.81, 0.97, 45.22], [-3.05, 0.32, 43.4], [-2.16, 2.89, 43.19], [-3.92, 3.54, 41.21], [-4.81, 0.97, 41.3], [-3.05, 0.33, 39.37], [-2.16, 2.9, 39.37], [-3.92, 3.54, 37.43], [-4.81, 0.97, 37.43], [-3.05, 0.33, 35.49], [-2.16, 2.9, 35.49], [-3.92, 3.54, 33.54], [-4.81, 0.97, 33.54], [-2.95, 0.3, 31.6], [-2.25, 2.88, 31.56], [-3.91, 3.72, 29.73], [-4.64, 1.44, 28.76], [-2.71, 0.83, 27.22], [-13.66, -1.78, 26.39], [-5.7, -1.6, 44.85], [-8.33, 2.25, 45.22], [-6.57, 1.61, 43.4], [-5.68, 4.18, 43.19], [-5.7, -1.6, 41.21], [-8.33, 2.25, 41.3], [-6.57, 1.61, 39.37], [-5.68, 4.18, 39.37], [-5.7, -1.6, 37.43], [-8.33, 2.25, 37.43], [-6.57, 1.61, 35.49], [-5.68, 4.18, 35.49], [-5.7, -1.6, 33.54], [-8.33, 2.25, 33.54], [-6.68, 1.66, 31.55], [-5.76, 4.21, 31.46], [-5.97, -1.84, 29.54], [-8.2, 2.12, 29.5], [-6.81, 1.39, 27.34], [-4.6, 4.71, 26.63], [-12.73, 0.97, 44.85], [-13.62, -1.6, 45.22], [-11.86, -2.25, 43.4], [-10.98, 0.32, 43.19], [-12.74, 0.97, 41.21], [-13.62, -1.6, 41.3], [-11.86, -2.24, 39.37], [-10.98, 0.33, 39.37], [-12.74, 0.97, 37.43], [-13.62, -1.6, 37.43], [-11.86, -2.24, 35.49], [-10.98, 0.33, 35.49], [-12.74, 0.97, 33.54], [-13.62, -1.6, 33.54], [-11.83, -2.27, 31.59], [-10.93, 0.32, 31.64], [-12.71, 0.9, 29.54], [-13.62, -1.6, 29.89], [-11.88, -2.38, 28.13], [-10.89, 0.1, 27.77], [-9.22, -0.31, 44.85], [-10.1, -2.89, 45.22], [-8.34, -3.53, 43.4], [-7.46, -0.96, 43.19], [-9.22, -0.32, 41.21], [-10.11, -2.89, 41.3], [-8.34, -3.53, 39.37], [-7.46, -0.96, 39.37], [-9.22, -0.32, 37.43], [-10.1, -2.89, 37.43], [-8.34, -3.53, 35.49], [-7.46, -0.96, 35.49], [-9.22, -0.32, 33.54], [-10.1, -2.89, 33.54], [-8.38, -3.61, 31.57], [-7.39, -0.93, 31.48], [-9.34, -0.41, 29.69], [-10.02, -2.95, 29.74], [-9.28, 0.69, 26.0], [-7.37, -1.28, 27.29], [-14.51, -4.17, 44.85], [-1.29, -0.32, 45.22], [-15.38, -0.96, 43.4], [-12.75, -4.82, 43.19], [-14.51, -4.17, 41.21], [-1.29, -0.32, 41.3], [-15.38, -0.96, 39.37], [-12.75, -4.81, 39.37], [-14.51, -4.17, 37.43], [-1.29, -0.32, 37.43], [-15.38, -0.96, 35.49], [-12.75, -4.81, 35.49], [-14.51, -4.17, 33.54], [-1.29, -0.32, 33.54], [-15.39, -0.88, 31.55], [-12.74, -4.83, 31.76], [-14.38, -4.17, 29.98], [-1.39, -0.27, 29.68], [-12.7, -5.77, 25.99], [-12.91, -4.74, 28.11]], "largest_force_eV_per_A": 0.027}, "notes_on_the_results": {"warnings": ["The joined cell has rearranged, moving an atom of Br in LiBr by 3.4 Å, and another search could end elsewhere.", "The crystals have begun to react or mix, and the values include that. These atoms have lost at least half of their shortest bonds to their own crystal, and are bonded to the other: 2 Br of LiBr (from Li to Zn) and 2 Li of LiBr (from Br to O)."]}, "run_times": ["structure search with the learned potential PET-MAD and D3 (280 atoms): 1,402 s on 16 vCPUs (AMD EPYC).", "r²SCAN+rVV10 potentials and edges of a bulk crystal in our DFT code, 2 runs (2 to 20 atoms): 5 to 7 s each on 16 vCPUs (AMD EPYC).", "HSE06 band edges of a bulk crystal in our DFT code, 2 runs (2 to 20 atoms): 5 to 13 s each on 16 vCPUs (AMD EPYC).", "r²SCAN+rVV10 relaxation of a slab in our DFT code, 3 runs (100 to 280 atoms): 46 to 600 s each on 16 vCPUs (AMD EPYC).", "r²SCAN+rVV10 single point of a slab in our DFT code, 3 runs (100 to 280 atoms): 43 to 414 s each on 16 vCPUs (AMD EPYC)."]}